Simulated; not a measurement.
{"material": "Fd-3m ZrW₂(100) on P4₂/nmc HfO₂(100)", "family": "metals on semiconductors and insulators", "design": {"substrate": "HfO2 P4_2/nmc", "film": "ZrW2", "fit": 1}, "method": "One abrupt interface between two stoichiometric slabs in vacuum, at 0 K, with the film strained to the substrate. Indices are on the axes of each space group's standard setting. Each crystal was relaxed beforehand in r²SCAN+rVV10 in VASP. The learned potential PET-MAD ranked its faces and endings, and with D3 chose the arrangement, and but for magnetic metals and some other magnets set the film's thinning and inner displacements and each slab's far face, which DFT holds as they are. r²SCAN+rVV10 in our DFT code (PAW, 480 eV, dipole correction) relaxed up to 6 Å on each side of the interface, and the same atoms of each slab alone, for up to three pairs of endings. The values are those of the pair with the highest work of separation less the cost of its two cuts, which is the potential's less what the bare slabs gain in DFT. Band edges are those of the unstrained bulk crystals in HSE06, plus any spin–orbit shift from r²SCAN in VASP, lined up by the atoms' potentials in each slab's middle, and followed to the interface along any field there.", "check_against_measurements": {"summary": "The barriers were compared with published measurements on 249 pairs, whatever face was measured and with a pair's two barriers related by its measured gap, and were 0.45 eV off for electrons and 0.53 for holes (root mean square), with the largest misses on wide gaps. Their differences between two substrates under one metal beat predicting none, though for electrons only narrowly without the gaps of over 5 eV, but those between two metals on one substrate didn't: they were 0.44 eV off against 0.38, though 70% of those measured at 0.2 eV or more had the right sign. The works were compared with those of 62 pairs, mostly from liquid drops on ceramics or glass and then raised by 28% (the median by which the solid metals' calculated surface energies exceed their liquids' measured surface tensions), and were 0.76 J/m² too high on average, most of all on nitrides, SiC and diamond, and their differences were worse than predicting none (1.04 against 0.54 J/m²). The dipole is unchecked. Where two metals' barriers were calculated to differ by 0.65 eV or more, the measured difference was typically a third of that, so a ranking of metals is the calculation's, and may not hold in real contacts. The 25 electron barriers that were calculated at 0.6 eV or less, with 1.5 eV or more for holes, were 0.5 eV too low on average. About a fifth of the library was added after this comparison: most of its magnets, ordered alloys and semimetals, every crystal of over 24 atoms, and those with Pr, Nd or a noble gas. Eleven electron barriers with those metals, seven of them Cr's, were then 0.77 eV off, or 0.43 without Cr on BN, which was 2.2 eV too low. Three more were stopped unfinished.", "properties": {"electron barrier": {"bar": "missed, with an error in a change of substrate of 0.63 eV, against a bar of 0.40 and 1.31 for predicting no change", "least_change_taken_as_resolved": "0.65 eV"}, "hole barrier": {"bar": "missed, with an error in a change of substrate of 0.80 eV, against a bar of 0.40 and 1.71 for predicting no change", "least_change_taken_as_resolved": "0.8 eV"}}, "failed": {"a barrier's change between two metals on one substrate": "an error of 0.44 eV, against a bar of 0.40 and 0.38 for predicting no change", "work of separation": "an error in a change of 1.04 J/m², against a bar of 0.45 and 0.54 for predicting no change"}}, "known_limit": "Against measurements of liquid metals on crystals with a gap, this method's works of separation did worse than predicting no change. They are those of ideal, clean faces, and can be many times the measured ones, above all on diamond, SiC and nitrides.", "warnings": ["Nothing tests how far the two crystals would react in time, or whether this interface could be grown. Other faces, endings or oxygen contents can give very different values."], "substrate": {"formula": "HfO2", "space_group": "P4_2/nmc", "lattice_lengths_A": [3.564, 3.564, 5.152], "face": "(100)", "cells_in_the_ending": 1, "outer_planes_before_relaxing": "HfO₂, HfO₂ at 1.8 Å", "on_the_relaxed_bare_face": "each element's outermost atom lies at a depth of 0.0 Å for O and 0.3 Å for Hf", "hse06_gap_eV": 6.3, "r2scan_rvv10_gap_without_spin_orbit_coupling_eV": 5.16, "spin_orbit_coupling_included": true, "bare_ionisation_energy_eV": 7.18, "bare_electron_affinity_eV": 0.88}, "film": {"formula": "ZrW2", "space_group": "Fd-3m", "lattice_lengths_A": [7.607, 7.607, 7.607], "face": "(100)", "cells_in_the_ending": 1, "outer_planes_before_relaxing": "W₂, Zr at 1.0 Å, W₂ at 1.9 Å, Zr at 2.9 Å", "on_the_relaxed_bare_face": "each element's outermost atom lies at a depth of 0.0 Å for W and 0.8 Å for Zr", "note": "The lattice lengths are the unstrained crystal's, and the bare levels the strained film's.", "bare_work_function_eV": 4.14}, "fit": "2 cells of ZrW₂(100) on 3 of HfO₂(100), with [011] along [001], in 55.1 Å² and 141 atoms; the film is strained by −0.6% and −4.2% in the plane and +2.3% along its normal", "values": {"electron_barrier_eV": 1.98, "hole_barrier_eV": 4.32, "work_of_separation_J_per_m2": 2.68, "shortest_distance_across_A": 1.97, "interface_dipole_eV": 1.28}, "standard_errors": {}, "definitions": {"electron_barrier_eV": "The substrate's conduction edge less the Fermi level.", "hole_barrier_eV": "The Fermi level less the substrate's valence edge.", "work_of_separation_J_per_m2": "The energy to part the interface into two relaxed slabs, with the film still strained.", "shortest_distance_across_A": "The shortest distance between an atom of the substrate and one of the film.", "interface_dipole_eV": "How far joining raises the film's levels against the substrate's, from where a common vacuum level puts them."}, "search": ["the learned potential PET-MAD, with D3's dispersion, relaxed 32 placings of 2 pairs of endings, and has a work of separation of 2.62 J/m² for this one", "HfO₂ ends, before relaxing and in one cell of its face, in HfO₂, HfO₂ at 1.8 Å", "ZrW₂ ends, before relaxing and in one cell of its face, in W₂, Zr at 1.0 Å, W₂ at 1.9 Å, Zr at 2.9 Å"], "other_endings": ["in the same DFT with ZrW₂ ending in Zr, W₂ at 1.0 Å, Zr at 1.9 Å, W₂ at 2.9 Å, which ranks 0.40 J/m² behind: electron barrier 1.53 eV, hole barrier 4.78 eV, dipole +1.35 eV and work of separation 2.28 J/m², with a bare work function of 3.76 eV for ZrW₂ and W–O nearest across (its joined cell's furthest atom, of O, moved 0.91 Å)"], "bonding": "shortest distance across 1.97 Å (W–O, the film's atom first); contacts within 1.17 times their covalent radii and 0.7 Å of both atoms' shortest: W–O 12.7 per nm² at 1.97–2.36 Å, Zr–O 1.8 per nm² at 2.41 Å, Zr–Hf 1.8 per nm² at 3.12 Å, W–Hf 3.6 per nm² at 3.21–3.39 Å", "structure": {"cell_A": [[0.0, 5.152, 0.0], [-10.693, 0.0, 0.0], [0.0, 0.0, 46.08]], "symbols": "Hf O O Hf O O Hf O O Hf O O Hf O O Hf O O Hf O O Hf O O Hf O O Hf O O Hf O O Hf O O Hf O O Hf O O Hf O O Hf O O Hf O O Hf O O Hf O O Hf O O Hf O O Hf O O Hf O O Hf O O Hf O O Hf O O Hf O O Hf O O Hf O O Hf O O Hf O O Hf O O Hf O O Zr W W Zr W W Zr W W Zr W W Zr W W Zr W W Zr W W Zr W W Zr W W Zr W W Zr W W Zr W W Zr W W Zr W W", "substrate_atoms": 99, "positions_from_the_learned_potential_A": [[-7.13, 2.05, 7.33], [-5.35, 0.91, 6.99], [-5.35, 3.34, 7.05], [-5.35, 4.68, 8.59], [-7.13, 0.69, 8.84], [-7.13, 3.31, 8.88], [-7.13, 2.52, 10.82], [-5.35, 1.57, 10.81], [-5.35, 4.14, 10.65], [-5.35, 0.0, 12.49], [-7.13, 1.04, 12.49], [-7.13, 3.61, 12.49], [-7.13, 2.58, 14.27], [-5.35, 1.54, 14.27], [-5.35, 4.11, 14.27], [-5.35, 0.0, 16.05], [-7.13, 1.04, 16.05], [-7.13, 3.61, 16.05], [-7.13, 2.58, 17.84], [-5.35, 1.54, 17.84], [-5.35, 4.11, 17.84], [-5.35, 0.0, 19.62], [-7.13, 1.04, 19.62], [-7.13, 3.61, 19.62], [-7.15, 2.58, 21.34], [-5.42, 1.46, 21.38], [-5.33, 4.01, 21.38], [-5.36, 5.06, 23.1], [-7.04, 1.05, 23.43], [-7.12, 3.6, 23.16], [-7.22, 2.53, 24.94], [-5.25, 1.9, 25.62], [-5.44, 4.41, 25.09], [-3.56, 2.05, 7.33], [-1.78, 0.91, 6.99], [-1.78, 3.34, 7.05], [-1.78, 4.68, 8.59], [-3.56, 0.69, 8.84], [-3.57, 3.31, 8.88], [-3.56, 2.52, 10.82], [-1.78, 1.57, 10.81], [-1.78, 4.14, 10.65], [-1.78, 0.0, 12.49], [-3.56, 1.04, 12.49], [-3.56, 3.61, 12.49], [-3.56, 2.58, 14.27], [-1.78, 1.54, 14.27], [-1.78, 4.11, 14.27], [-1.78, 0.0, 16.05], [-3.56, 1.04, 16.05], [-3.56, 3.61, 16.05], [-3.56, 2.58, 17.84], [-1.78, 1.54, 17.84], [-1.78, 4.11, 17.84], [-1.78, 0.0, 19.62], [-3.56, 1.04, 19.62], [-3.56, 3.61, 19.62], [-3.62, 2.55, 21.42], [-1.79, 1.54, 21.42], [-1.74, 4.08, 21.46], [-1.98, 0.05, 23.13], [-3.7, 1.05, 23.05], [-3.64, 3.63, 23.29], [-3.47, 2.97, 25.38], [-2.03, 1.47, 24.92], [-1.67, 4.06, 24.86], [-0.0, 2.05, 7.33], [-8.91, 0.91, 6.99], [-8.91, 3.34, 7.05], [-8.91, 4.68, 8.59], [-10.69, 0.69, 8.84], [-0.0, 3.31, 8.88], [-10.69, 2.52, 10.82], [-8.91, 1.57, 10.81], [-8.91, 4.14, 10.65], [-8.91, 0.0, 12.49], [0.0, 1.04, 12.49], [0.0, 3.61, 12.49], [0.0, 2.58, 14.27], [-8.91, 1.54, 14.27], [-8.91, 4.11, 14.27], [-8.91, 0.0, 16.05], [0.0, 1.04, 16.05], [0.0, 3.61, 16.05], [0.0, 2.58, 17.84], [-8.91, 1.54, 17.84], [-8.91, 4.11, 17.84], [-8.91, 0.0, 19.62], [0.0, 1.04, 19.62], [0.0, 3.61, 19.62], [-10.68, 2.58, 21.38], [-8.89, 1.5, 21.56], [-8.86, 4.12, 21.38], [-8.9, 5.14, 23.23], [-0.1, 0.98, 23.22], [-10.34, 3.56, 23.23], [-0.23, 2.44, 24.81], [-9.04, 1.56, 24.94], [-8.39, 4.3, 25.22], [-8.29, 0.09, 39.09], [-9.64, 2.66, 38.33], [-6.93, 2.66, 38.33], [-0.27, 0.08, 37.37], [-8.29, 1.37, 36.41], [-8.29, 3.95, 36.41], [-0.27, 2.66, 35.43], [-6.95, 0.08, 34.47], [-9.63, 0.09, 34.47], [-8.29, 2.66, 33.5], [-0.27, 3.95, 32.52], [-0.27, 1.37, 32.52], [-8.29, 0.08, 31.55], [-9.62, 2.66, 30.6], [-6.94, 2.63, 30.6], [-0.26, 0.11, 29.61], [-8.29, 1.36, 28.61], [-8.29, 3.94, 28.68], [-0.25, 2.73, 27.9], [-6.96, 4.91, 26.75], [-9.63, 0.25, 26.62], [-2.94, 0.09, 39.09], [-4.29, 2.66, 38.33], [-1.59, 2.66, 38.33], [-5.61, 0.08, 37.37], [-2.94, 1.37, 36.41], [-2.94, 3.95, 36.41], [-5.62, 2.66, 35.43], [-1.6, 0.08, 34.47], [-4.28, 0.09, 34.47], [-2.94, 2.66, 33.5], [-5.62, 3.95, 32.52], [-5.62, 1.37, 32.52], [-2.94, 0.09, 31.51], [-4.27, 2.67, 30.56], [-1.63, 2.68, 30.55], [-5.6, 0.06, 29.63], [-2.92, 1.39, 28.58], [-2.95, 3.97, 28.51], [-5.64, 2.59, 27.78], [-1.45, 0.15, 26.57], [-4.45, 0.17, 26.75]], "relaxed_positions_A": [[-7.13, 2.05, 7.33], [-5.35, 0.91, 6.99], [-5.35, 3.34, 7.05], [-5.35, 4.68, 8.59], [-7.13, 0.69, 8.84], [-7.13, 3.31, 8.88], [-7.13, 2.52, 10.82], [-5.35, 1.57, 10.81], [-5.35, 4.14, 10.65], [-5.35, 0.0, 12.49], [-7.13, 1.04, 12.49], [-7.13, 3.61, 12.49], [-7.13, 2.58, 14.27], [-5.35, 1.54, 14.27], [-5.35, 4.11, 14.27], [-5.35, 0.0, 16.05], [-7.13, 1.04, 16.05], [-7.13, 3.61, 16.05], [-7.13, 2.58, 17.84], [-5.35, 1.54, 17.84], [-5.35, 4.11, 17.84], [-5.35, 0.0, 19.62], [-7.13, 1.04, 19.62], [-7.13, 3.61, 19.62], [-7.16, 2.64, 21.41], [-5.48, 1.48, 21.4], [-5.36, 4.04, 21.36], [-5.38, 5.09, 23.09], [-7.08, 1.04, 23.5], [-7.01, 3.6, 23.28], [-7.39, 2.57, 25.03], [-5.38, 2.14, 25.58], [-4.68, 4.72, 24.97], [-3.56, 2.05, 7.33], [-1.78, 0.91, 6.99], [-1.78, 3.34, 7.05], [-1.78, 4.68, 8.59], [-3.56, 0.69, 8.84], [-3.57, 3.31, 8.88], [-3.56, 2.52, 10.82], [-1.78, 1.57, 10.81], [-1.78, 4.14, 10.65], [-1.78, 0.0, 12.49], [-3.56, 1.04, 12.49], [-3.56, 3.61, 12.49], [-3.56, 2.58, 14.27], [-1.78, 1.54, 14.27], [-1.78, 4.11, 14.27], [-1.78, 0.0, 16.05], [-3.56, 1.04, 16.05], [-3.56, 3.61, 16.05], [-3.56, 2.58, 17.84], [-1.78, 1.54, 17.84], [-1.78, 4.11, 17.84], [-1.78, 0.0, 19.62], [-3.56, 1.04, 19.62], [-3.56, 3.61, 19.62], [-3.64, 2.54, 21.44], [-1.79, 1.58, 21.34], [-1.67, 4.13, 21.43], [-1.99, 0.01, 23.15], [-3.67, 0.97, 22.85], [-3.56, 3.54, 23.19], [-3.53, 3.04, 25.54], [-2.17, 1.51, 24.87], [-1.78, 4.11, 24.94], [-0.0, 2.05, 7.33], [-8.91, 0.91, 6.99], [-8.91, 3.34, 7.05], [-8.91, 4.68, 8.59], [-10.69, 0.69, 8.84], [-0.0, 3.31, 8.88], [-10.69, 2.52, 10.82], [-8.91, 1.57, 10.81], [-8.91, 4.14, 10.65], [-8.91, 0.0, 12.49], [0.0, 1.04, 12.49], [0.0, 3.61, 12.49], [0.0, 2.58, 14.27], [-8.91, 1.54, 14.27], [-8.91, 4.11, 14.27], [-8.91, 0.0, 16.05], [0.0, 1.04, 16.05], [0.0, 3.61, 16.05], [0.0, 2.58, 17.84], [-8.91, 1.54, 17.84], [-8.91, 4.11, 17.84], [-8.91, 0.0, 19.62], [0.0, 1.04, 19.62], [0.0, 3.61, 19.62], [-10.72, 2.61, 21.43], [-8.91, 1.57, 21.58], [-8.81, 4.2, 21.43], [-8.98, 5.22, 23.29], [-0.16, 1.05, 23.19], [-10.43, 3.63, 23.26], [-0.38, 2.5, 24.83], [-9.18, 1.61, 24.96], [-8.48, 4.37, 25.24], [-8.6, 0.27, 39.16], [-9.95, 2.84, 38.4], [-7.25, 2.84, 38.4], [-0.58, 0.26, 37.44], [-8.6, 1.55, 36.48], [-8.6, 4.13, 36.48], [-0.58, 2.84, 35.5], [-7.26, 0.26, 34.54], [-9.94, 0.27, 34.54], [-8.6, 2.84, 33.57], [-0.58, 4.13, 32.59], [-0.59, 1.55, 32.59], [-8.6, 0.26, 31.62], [-9.95, 2.84, 30.67], [-7.27, 2.81, 30.68], [-0.58, 0.29, 29.66], [-8.58, 1.56, 28.67], [-8.63, 4.14, 28.77], [-0.55, 2.9, 27.92], [-7.3, 5.06, 26.91], [-9.94, 0.36, 26.69], [-3.25, 0.27, 39.16], [-4.6, 2.84, 38.4], [-1.9, 2.84, 38.4], [-5.93, 0.26, 37.44], [-3.26, 1.55, 36.48], [-3.26, 4.13, 36.48], [-5.93, 2.84, 35.5], [-1.92, 0.26, 34.54], [-4.6, 0.27, 34.54], [-3.26, 2.84, 33.57], [-5.93, 4.13, 32.59], [-5.93, 1.55, 32.59], [-3.26, 0.27, 31.57], [-4.58, 2.85, 30.61], [-1.93, 2.86, 30.61], [-5.91, 0.25, 29.7], [-3.24, 1.58, 28.59], [-3.27, 4.17, 28.54], [-5.93, 2.8, 27.82], [-1.69, 0.37, 26.64], [-4.83, 0.35, 26.77]], "largest_force_eV_per_A": 0.063}, "run_times": ["structure search with the learned potential PET-MAD and D3 (141 atoms): 292 s on 16 vCPUs (AMD EPYC).", "r²SCAN+rVV10 potentials and edges of a bulk crystal in our DFT code (6 atoms): 4 s on 16 vCPUs (AMD EPYC).", "HSE06 band edges of a bulk crystal in our DFT code (6 atoms): 7 s on 16 vCPUs (AMD EPYC).", "r²SCAN+rVV10 relaxation of a slab in our DFT code, 5 runs (42 to 141 atoms): 65 to 2,279 s each on 16 vCPUs (AMD EPYC, Intel Xeon).", "r²SCAN+rVV10 single point of a slab in our DFT code, 5 runs (42 to 141 atoms): 46 to 558 s each on 16 vCPUs (AMD EPYC, Intel Xeon)."]}